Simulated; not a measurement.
{"formula": "Y3Mg2Ni2", "space_group": "Cmmm", "property": "a calculation that gave no result", "of": {"calculation": "magnetocrystalline anisotropy", "settings": {"functional": "r2SCAN", "self-consistent": false}}, "method": {"name": "magnetocrystalline anisotropy, for the crystal as relaxed in r²SCAN", "program": "dft"}, "caution": "The crystal's structure or ground state is in some doubt; see the notes after the results.", "structure": {"cell": {"a": 3.856, "b": 22.291, "c": 3.727}, "sites": [["Y", "2a", 0, 0, 0], ["Y", "4i", 0, 0.1785, 0], ["Mg", "4j", 0, 0.4109, 0.5], ["Ni", "4j", 0, 0.2807, 0.5]], "relaxed_in": "r²SCAN", "starting_structure": "a guess, made by putting other elements into another crystal's structure, and relaxing or resizing it with learned potentials"}, "ground_state": {"method": "r²SCAN", "program": "dft", "energy_above_hull_meV_per_atom": 1, "magnetic_order": "antiferromagnetic", "kind_of_order_is_decided_in_this_method": false}, "notes_on_the_results": {"notes": ["The anisotropy is not settled, since the spins' response to spin–orbit coupling could not be solved.", "The remaining notes are on the crystal's structure and ground state.", "The magnetic order is undecided, since the lowest states are too close to rank with confidence. DFT often gives a metal weak moments that the real one lacks, so this one's may not be real."]}, "run_times": {"this_calculation": ["r²SCAN single point with force-theorem magnetic anisotropy, stopped by an error (14 atoms, 200 k-points, spin-polarised): 2.3 min on 16 vCPUs (AMD EPYC)."]}}